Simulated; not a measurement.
{"series": "On amorphous HfOF₂, one Hf atom takes one PMe₃ after another", "what_changes": "their number", "about": "These values are gathered from the members' own records, and the series may have further members that aren't given here. A pair of members is compared in the methods that have both. The methods disagree on it if two put it in opposite orders, each by more than any stated margin, and it's otherwise too close to tell if one is within that margin. Signs are counted likewise. A percentage is null where the mean size is within the margin. Agreement between methods doesn't show that they're right.", "quantities": [{"quantity": "the energy to take up the last ligand, in eV", "methods_and_checks": ["A model of a step in thermal atomic layer etching. Materials and reagents are varied systematically, so this pair needn't be a known or workable etch. Each value is the energy of its equation's right side less the left, so a large positive one is a very unfavourable step. What isn't in square brackets is a gas. Each gas is the one written molecule, though some would condense or form dimers, as those of Al and Ga do strongly. Plane-wave PAW DFT, with no zero-point terms. Learned potentials proposed the structures, r²SCAN+rVV10 converged them, and any other method is a single point on those. RPBE has no dispersion term, so can put a state that dispersion binds, as it does a large adsorbed molecule, far too high. This sort of step hasn't been checked against measurements on surfaces. With two or more ligands on the atom, one search alone can miss a far lower form. "], "members": [{"member": "1", "note": "[surface] + PMe₃ → [Hf with 1 PMe₃]. It starts from a rebuilt surface, 0.24 eV below the prepared one in r²SCAN+rVV10, in which the Hf atom has moved 2.1 Å and has 6 F and 1 O as neighbours. With 1 PMe₃, 1 of the surface's own F has gone to a new site, and that state's energy includes this, on which the methods can differ much. PMe₃ is trimethylphosphine. Its own record lists a doubt.", "r²SCAN+rVV10": -1.43, "HSE06-D3(BJ)": -1.44, "rev-vdW-DF2": -1.19, "RPBE": -0.39, "ωB97M-V": -1.33}, {"member": "2", "note": "[Hf with 1 PMe₃] + PMe₃ → [Hf with 2 PMe₃]. It starts from a rebuilt surface, 0.24 eV below the prepared one in r²SCAN+rVV10, in which the Hf atom has moved 2.1 Å and has 6 F and 1 O as neighbours. With 1 PMe₃, 1 of the surface's own F has gone to a new site, and that state's energy includes this, on which the methods can differ much. With 2 PMe₃, 1 of the surface's own F has gone to a new site, and that state's energy includes this, on which the methods can differ much. PMe₃ is trimethylphosphine. By a learned potential, the surface with 2 PMe₃ on its Hf atom is metastable by about 0.4 eV. Its own record lists a doubt.", "r²SCAN+rVV10": -0.95, "HSE06-D3(BJ)": -1.04, "rev-vdW-DF2": -0.8, "ωB97M-V": -0.98}]}, {"quantity": "the energy for the atom to leave with its ligands, in eV", "methods_and_checks": ["A model of a step in thermal atomic layer etching. Materials and reagents are varied systematically, so this pair needn't be a known or workable etch. Each value is the energy of its equation's right side less the left, so a large positive one is a very unfavourable step. What isn't in square brackets is a gas. Each gas is the one written molecule, though some would condense or form dimers, as those of Al and Ga do strongly. Plane-wave PAW DFT, with no zero-point terms. Learned potentials proposed the structures, r²SCAN+rVV10 converged them, and any other method is a single point on those. RPBE has no dispersion term, so can put a state that dispersion binds, as it does a large adsorbed molecule, far too high. This sort of step hasn't been checked against measurements on surfaces. With two or more ligands on the atom, one search alone can miss a far lower form. "], "members": [{"member": "1", "note": "[Hf with 1 PMe₃] → [vacancy] + HfF₄(PMe₃). It starts from a rebuilt surface, 0.24 eV below the prepared one in r²SCAN+rVV10, in which the Hf atom has moved 2.1 Å and has 6 F and 1 O as neighbours. With 1 PMe₃, 1 of the surface's own F has gone to a new site, and that state's energy includes this, on which the methods can differ much. Its own record lists a doubt.", "r²SCAN+rVV10": 3.63, "HSE06-D3(BJ)": 3.11, "rev-vdW-DF2": 2.59, "RPBE": 0.04, "ωB97M-V": 3.68}, {"member": "2", "note": "[Hf with 2 PMe₃] → [vacancy] + HfF₄(PMe₃)₂. It starts from a rebuilt surface, 0.24 eV below the prepared one in r²SCAN+rVV10, in which the Hf atom has moved 2.1 Å and has 6 F and 1 O as neighbours. With 2 PMe₃, 1 of the surface's own F has gone to a new site, and that state's energy includes this, on which the methods can differ much. By a learned potential, the surface with 2 PMe₃ on its Hf atom is metastable by about 0.4 eV. Its own record lists a doubt.", "r²SCAN+rVV10": 3.79, "HSE06-D3(BJ)": 3.39, "rev-vdW-DF2": 2.74, "RPBE": -0.4, "ωB97M-V": 3.9}], "agreement": {"margin": 0.03, "all methods but RPBE": {"on_each_member's_sign": {"agree": 2, "disagree": 0}, "on_each_pair's_order": {"agree": 1, "disagree": 0}}, "all methods": {"on_each_member's_sign": {"agree": 1, "disagree": 1}, "on_each_pair's_order": {"agree": 0, "disagree": 1}}, "HSE06-D3(BJ) against r²SCAN+rVV10": {"on_each_member's_sign": {"agree": 2, "disagree": 0}, "on_each_pair's_order": {"agree": 1, "disagree": 0}, "mean_difference": -0.46, "mean_absolute_difference_as_percent_of_the_mean_size": 12.4, "mean_absolute_difference_in_changes_between_members_as_percent_of_their_mean_size": 75.0}, "rev-vdW-DF2 against r²SCAN+rVV10": {"on_each_member's_sign": {"agree": 2, "disagree": 0}, "on_each_pair's_order": {"agree": 1, "disagree": 0}, "mean_difference": -1.04, "mean_absolute_difference_as_percent_of_the_mean_size": 28.2, "mean_absolute_difference_in_changes_between_members_as_percent_of_their_mean_size": 6.2}, "ωB97M-V against r²SCAN+rVV10": {"on_each_member's_sign": {"agree": 2, "disagree": 0}, "on_each_pair's_order": {"agree": 1, "disagree": 0}, "mean_difference": 0.08, "mean_absolute_difference_as_percent_of_the_mean_size": 2.2, "mean_absolute_difference_in_changes_between_members_as_percent_of_their_mean_size": 37.5}, "RPBE against r²SCAN+rVV10": {"on_each_member's_sign": {"agree": 1, "disagree": 1}, "on_each_pair's_order": {"agree": 0, "disagree": 1}, "mean_difference": -3.89, "mean_absolute_difference_as_percent_of_the_mean_size": 104.9, "mean_absolute_difference_in_changes_between_members_as_percent_of_their_mean_size": 375.0}}}, {"quantity": "the energy of the whole removal from this site, in eV", "methods_and_checks": ["A model of a step in thermal atomic layer etching. Materials and reagents are varied systematically, so this pair needn't be a known or workable etch. Each value is the energy of its equation's right side less the left, so a large positive one is a very unfavourable step. What isn't in square brackets is a gas. Each gas is the one written molecule, though some would condense or form dimers, as those of Al and Ga do strongly. Plane-wave PAW DFT, with no zero-point terms. Learned potentials proposed the structures, r²SCAN+rVV10 converged them, and any other method is a single point on those. RPBE has no dispersion term, so can put a state that dispersion binds, as it does a large adsorbed molecule, far too high. This sort of step hasn't been checked against measurements on surfaces. With two or more ligands on the atom, one search alone can miss a far lower form. "], "members": [{"member": "1", "note": "[surface] + PMe₃ → [vacancy] + HfF₄(PMe₃). It starts from a rebuilt surface, 0.24 eV below the prepared one in r²SCAN+rVV10, in which the Hf atom has moved 2.1 Å and has 6 F and 1 O as neighbours. Its own record lists a doubt.", "r²SCAN+rVV10": 2.2, "HSE06-D3(BJ)": 1.67, "rev-vdW-DF2": 1.4, "ωB97M-V": 2.36}, {"member": "2", "note": "[surface] + 2 PMe₃ → [vacancy] + HfF₄(PMe₃)₂. It starts from a rebuilt surface, 0.24 eV below the prepared one in r²SCAN+rVV10, in which the Hf atom has moved 2.1 Å and has 6 F and 1 O as neighbours. Its own record lists a doubt.", "r²SCAN+rVV10": 1.41, "HSE06-D3(BJ)": 0.91, "rev-vdW-DF2": 0.74, "ωB97M-V": 1.6}]}]}